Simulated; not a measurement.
{"material": "P6₃/mmc Li₃As(10-11) on Fm-3m CaSe(100)", "family": "junctions of semiconductors and insulators", "design": {"substrate": "CaSe", "film": "Li3As", "fit": 1}, "method": "One abrupt interface between two stoichiometric slabs in vacuum, at 0 K, with the film strained to the substrate. Indices are on the axes of each space group's standard setting. Each crystal was relaxed beforehand in r²SCAN+rVV10 in VASP. The learned potential PET-MAD ranked its faces and endings, and with D3 chose the arrangement, and but for magnetic metals and some other magnets set the film's thinning and inner displacements and each slab's far face, which DFT holds as they are. r²SCAN+rVV10 in our DFT code (PAW, 480 eV, dipole correction) relaxed up to 6 Å on each side of the interface, and the same atoms of each slab alone, for up to three pairs of endings. The values are those of the pair with the highest work of separation less the cost of its two cuts, which is the potential's less what the bare slabs gain in DFT. Band edges are those of the unstrained bulk crystals in HSE06, plus any spin–orbit shift from r²SCAN in VASP, lined up by the atoms' potentials in each slab's middle, and followed to the interface along any field there.", "check_against_measurements": {"summary": "The valence offsets were compared with published measurements on 103 pairs, whatever face was measured, and the conduction offsets on 40, many of them derived from measured gaps. They were 0.91 and 0.93 eV off (root mean square). Half of the valence offsets were within 0.38 eV, but 19 missed by over 1 eV, and the worst by 3.9 eV. Sorted afterwards, those with a face that is said to be made neutral by a partly filled plane, or with a warning of a field, did no better than predicting no change, and those with a gap of over 6 eV were about 1.2 eV off. The work and the dipole are unchecked. About a fifth of the library was added after this comparison: most of its magnets, ordered alloys and semimetals, every crystal of over 24 atoms, and those with Pr, Nd or a noble gas.", "properties": {"valence offset": {"bar": "missed, with a mean error in a change of 0.92 eV, against a bar of 0.35 and 1.76 for predicting no change", "least_change_taken_as_resolved": "0.95 eV"}, "conduction offset": {"bar": "missed, with a mean error in a change of 0.70 eV, against a bar of 0.35 and 1.42 for predicting no change", "least_change_taken_as_resolved": "0.95 eV"}}}, "known_limit": "Our DFT code often warns that a k-mesh, which is shifted off Γ, lacks the crystal's symmetry. For 107 bulk crystals with that warning, the HSE06 gaps were within 0.1 eV of VASP's. Its effect on the slabs is untested.", "warnings": ["Nothing tests how far the two crystals would react in time, or whether this interface could be grown. Other faces, endings or oxygen contents can give very different values."], "substrate": {"formula": "CaSe", "space_group": "Fm-3m", "lattice_lengths_A": [5.92, 5.92, 5.92], "face": "(100)", "cells_in_the_ending": 1, "outer_planes_before_relaxing": "CaSe, CaSe at 3.0 Å", "on_the_relaxed_bare_face": "each element's outermost atom lies at a depth of 0.0 Å for Se and 0.1 Å for Ca", "hse06_gap_eV": 2.85, "r2scan_rvv10_gap_without_spin_orbit_coupling_eV": 2.46, "spin_orbit_coupling_included": true, "bare_ionisation_energy_eV": 5.03, "bare_electron_affinity_eV": 2.19}, "film": {"formula": "Li3As", "space_group": "P6_3/mmc", "lattice_lengths_A": [4.345, 4.345, 7.748], "face": "(10-11)", "cells_in_the_ending": 1, "outer_planes_before_relaxing": "Li, Li₂ at 0.6 Å, As at 1.1 Å, As at 1.7 Å", "on_the_relaxed_bare_face": "each element's outermost atom lies at a depth of 0.0 Å for Li and 0.9 Å for As", "note": "The lattice lengths are the unstrained crystal's, and the bare levels the strained film's.", "hse06_gap_eV": 1.08, "r2scan_rvv10_gap_without_spin_orbit_coupling_eV": 0.99, "spin_orbit_coupling_included": true, "bare_ionisation_energy_eV": 3.06, "bare_electron_affinity_eV": 1.98}, "fit": "2 cells of Li₃As(10-11) on 4 of CaSe(100), with [1-210] along [011], in 70.1 Å² and 168 atoms; the film is strained by −2.8% and −3.6% in the plane and +1.5% along its normal", "values": {"valence_offset_eV": 1.49, "conduction_offset_eV": -0.27, "work_of_separation_J_per_m2": 0.77, "shortest_distance_across_A": 2.48, "interface_dipole_eV": -0.48, "alignment": "straddling (type I), with the lower conduction edge in Li₃As and the higher valence edge in Li₃As"}, "standard_errors": {"valence_offset_eV": 0.01, "conduction_offset_eV": 0.01, "interface_dipole_eV": 0.01, "shortest_distance_across_A": 0.01}, "definitions": {"valence_offset_eV": "The film's valence edge less the substrate's.", "conduction_offset_eV": "The film's conduction edge less the substrate's.", "work_of_separation_J_per_m2": "The energy to part the interface into two relaxed slabs, with the film still strained.", "shortest_distance_across_A": "The shortest distance between an atom of the substrate and one of the film.", "interface_dipole_eV": "How far joining raises the film's levels against the substrate's, from where a common vacuum level puts them.", "standard_errors": "Rough allowances for tied endings, a field in a slab, charge in r²SCAN's bands or a semimetal's gap on the k-mesh. They aren't statistical, and leave out the method's own error."}, "search": ["the learned potential PET-MAD, with D3's dispersion, relaxed 30 placings of 3 pairs of endings, and has a work of separation of 0.89 J/m² for this one", "CaSe ends, before relaxing and in one cell of its face, in CaSe, CaSe at 3.0 Å", "Li₃As ends, before relaxing and in one cell of its face, in Li, Li₂ at 0.6 Å, As at 1.1 Å, As at 1.7 Å"], "other_endings": ["in the same DFT with Li₃As ending in Li, Li₂ at 1.1 Å, As at 1.7 Å, As at 2.3 Å, which ranks 0.03 J/m² behind: valence offset +1.48 eV, conduction offset −0.29 eV, dipole −0.46 eV and work of separation 0.77 J/m², with a bare ionisation energy of 3.09 eV for Li₃As and Li–Se nearest across (its joined cell's furthest atom, of Li, moved 2.45 Å; less sure, for a rearranged joined cell and a rearranged bare slab)", "in the same DFT with Li₃As ending in Li, As at 1.1 Å, Li at 1.7 Å, Li at 2.3 Å (the cut goes through a plane of Li₂, and leaves it partly filled, with Li), which ranks 0.18 J/m² behind: valence offset +1.58 eV, conduction offset −0.18 eV, dipole +0.00 eV and work of separation 0.67 J/m², with a bare ionisation energy of 3.45 eV for Li₃As and Li–Se nearest across (its joined cell's furthest atom, of Li, moved 1.34 Å; less sure, for a rearranged joined cell)", "another pair of endings ties with the first, in this ranking or in the potential's alone, so its values could have come first"], "bonding": "shortest distance across 2.48 Å (Li–Se, the film's atom first); contacts within 1.17 times their covalent radii and 0.7 Å of both atoms' shortest: Li–Se 8.6 per nm² at 2.48–2.85 Å, Li–Ca 5.7 per nm² at 3.00–3.15 Å, As–Ca 2.9 per nm² at 3.04–3.05 Å", "structure": {"cell_A": [[4.186, 0.0, 0.0], [0.0, 16.745, 0.0], [0.0, 0.0, 56.0]], "symbols": "Ca Se Ca Se Ca Se Ca Se Ca Se Ca Se Ca Se Ca Se Ca Se Ca Se Ca Se Ca Se Ca Se Ca Se Ca Se Ca Se Ca Se Ca Se Ca Se Ca Se Ca Se Ca Se Ca Se Ca Se Ca Se Ca Se Ca Se Ca Se Li Li Li As As Li Li Li Li Li Li As As Li Li Li Li Li Li As As Li Li Li Li Li Li As As Li Li Li Li Li Li As As Li Li Li Li Li Li As As Li Li Li Li Li Li As As Li Li Li Li Li Li As As Li Li Li Li Li Li As As Li Li Li Li Li Li As As Li Li Li Li Li Li As As Li Li Li Li Li Li As As Li Li Li Li Li Li As As Li Li Li Li Li Li As As Li Li Li", "substrate_atoms": 56, "positions_from_the_learned_potential_A": [[0.0, 16.74, 6.76], [2.09, 2.09, 6.65], [2.09, 2.09, 9.62], [4.18, 16.74, 9.66], [0.0, 0.0, 12.59], [2.09, 2.09, 12.59], [2.09, 2.09, 15.55], [0.0, 0.0, 15.55], [0.0, 0.0, 18.52], [2.09, 2.09, 18.52], [2.07, 2.07, 21.44], [4.17, 16.74, 21.53], [4.04, 0.03, 24.61], [1.95, 2.14, 24.39], [0.0, 4.19, 6.76], [2.09, 6.28, 6.65], [2.09, 6.28, 9.62], [4.18, 4.19, 9.66], [0.0, 4.19, 12.59], [2.09, 6.28, 12.59], [2.09, 6.28, 15.55], [0.0, 4.19, 15.55], [0.0, 4.19, 18.52], [2.09, 6.28, 18.52], [2.1, 6.3, 21.47], [4.16, 4.19, 21.43], [4.04, 4.16, 24.26], [2.09, 6.22, 24.47], [0.0, 8.37, 6.76], [2.09, 10.46, 6.65], [2.09, 10.47, 9.62], [4.18, 8.37, 9.66], [0.0, 8.37, 12.59], [2.09, 10.47, 12.59], [2.09, 10.47, 15.55], [0.0, 8.37, 15.55], [0.0, 8.37, 18.52], [2.09, 10.47, 18.52], [2.14, 10.44, 21.44], [0.03, 8.37, 21.54], [0.17, 8.4, 24.61], [2.26, 10.52, 24.39], [0.0, 12.56, 6.76], [2.09, 14.65, 6.65], [2.09, 14.65, 9.62], [4.18, 12.56, 9.66], [4.19, 12.56, 12.59], [2.09, 14.65, 12.59], [2.09, 14.65, 15.55], [4.19, 12.56, 15.55], [4.19, 12.56, 18.52], [2.09, 14.65, 18.52], [2.11, 14.68, 21.47], [0.03, 12.56, 21.42], [0.18, 12.54, 24.25], [2.13, 14.59, 24.48], [1.08, 3.46, 49.35], [1.08, 15.39, 49.03], [3.17, 0.78, 49.31], [3.18, 14.11, 48.47], [1.08, 1.21, 48.07], [3.17, 5.05, 47.44], [3.18, 16.21, 47.2], [1.08, 3.49, 46.75], [3.18, 1.84, 46.47], [3.17, 14.08, 45.71], [1.08, 0.25, 45.67], [3.18, 4.03, 45.16], [3.18, 16.35, 44.55], [1.08, 3.54, 44.04], [1.08, 14.7, 44.03], [3.18, 1.89, 43.46], [1.08, 0.19, 42.88], [3.18, 4.12, 42.31], [3.18, 15.28, 42.3], [1.08, 2.48, 41.78], [1.08, 14.74, 41.13], [3.18, 1.94, 40.61], [1.08, 4.73, 40.59], [1.08, 0.29, 40.02], [3.18, 15.34, 39.44], [1.08, 2.52, 38.87], [3.18, 5.31, 38.86], [3.18, 0.88, 38.34], [1.08, 4.77, 37.69], [1.08, 0.35, 37.17], [3.17, 3.13, 37.16], [3.18, 15.43, 36.59], [3.18, 5.37, 36.01], [3.18, 0.92, 35.44], [1.08, 3.71, 35.43], [1.08, 16.03, 34.9], [3.18, 3.18, 34.26], [3.18, 15.49, 33.73], [1.08, 1.54, 33.72], [3.18, 5.46, 33.15], [1.08, 3.77, 32.57], [1.08, 16.07, 32.0], [3.18, 2.11, 31.99], [3.15, 14.43, 31.49], [1.12, 1.61, 30.87], [3.22, 5.34, 30.38], [3.22, 16.7, 30.34], [1.2, 3.77, 29.5], [3.32, 2.15, 29.25], [3.24, 14.57, 28.88], [1.18, 0.51, 28.63], [3.36, 4.42, 27.99], [3.29, 16.67, 27.56], [1.34, 5.01, 26.72], [1.19, 15.24, 27.01], [2.68, 2.23, 26.74], [3.17, 11.84, 49.35], [3.18, 7.02, 49.03], [1.08, 9.16, 49.31], [1.08, 5.74, 48.47], [3.18, 9.58, 48.07], [1.08, 13.42, 47.44], [1.08, 7.84, 47.2], [3.18, 11.86, 46.75], [1.08, 10.21, 46.47], [1.08, 5.71, 45.71], [3.18, 8.62, 45.67], [1.08, 12.41, 45.16], [1.08, 7.98, 44.55], [3.18, 11.91, 44.04], [3.17, 6.33, 44.03], [1.08, 10.26, 43.46], [3.18, 8.56, 42.88], [1.08, 12.49, 42.31], [1.08, 6.91, 42.3], [3.18, 10.85, 41.78], [3.18, 6.37, 41.13], [1.08, 10.32, 40.61], [3.17, 13.11, 40.59], [3.18, 8.66, 40.02], [1.08, 6.97, 39.44], [3.18, 10.89, 38.87], [1.08, 13.68, 38.86], [1.08, 9.25, 38.34], [3.18, 13.15, 37.69], [3.18, 8.72, 37.17], [1.08, 11.51, 37.16], [1.08, 7.06, 36.59], [1.08, 13.74, 36.01], [1.08, 9.3, 35.44], [3.18, 12.08, 35.43], [3.18, 7.66, 34.9], [1.08, 11.55, 34.26], [1.08, 7.12, 33.73], [3.17, 9.91, 33.72], [1.08, 13.84, 33.15], [3.18, 12.14, 32.57], [3.18, 7.7, 32.0], [1.08, 10.49, 31.99], [1.11, 6.06, 31.49], [3.14, 9.98, 30.87], [1.04, 13.7, 30.38], [1.03, 8.33, 30.33], [3.04, 12.15, 29.49], [0.93, 10.52, 29.26], [1.04, 6.19, 28.88], [3.07, 8.9, 28.62], [0.87, 12.79, 28.0], [0.96, 8.29, 27.56], [2.89, 13.35, 26.72], [3.07, 6.87, 27.03], [1.52, 10.61, 26.74]], "relaxed_positions_A": [[0.0, 16.74, 6.76], [2.09, 2.09, 6.65], [2.09, 2.09, 9.62], [4.18, 16.74, 9.66], [0.0, 0.0, 12.59], [2.09, 2.09, 12.59], [2.09, 2.09, 15.55], [0.0, 0.0, 15.55], [0.0, 0.0, 18.52], [2.09, 2.09, 18.52], [2.07, 2.07, 21.45], [4.17, 16.74, 21.51], [4.05, 0.03, 24.6], [1.95, 2.14, 24.37], [0.0, 4.19, 6.76], [2.09, 6.28, 6.65], [2.09, 6.28, 9.62], [4.18, 4.19, 9.66], [0.0, 4.19, 12.59], [2.09, 6.28, 12.59], [2.09, 6.28, 15.55], [0.0, 4.19, 15.55], [0.0, 4.19, 18.52], [2.09, 6.28, 18.52], [2.09, 6.3, 21.48], [4.17, 4.19, 21.41], [4.04, 4.16, 24.26], [2.08, 6.21, 24.45], [0.0, 8.37, 6.76], [2.09, 10.46, 6.65], [2.09, 10.47, 9.62], [4.18, 8.37, 9.66], [0.0, 8.37, 12.59], [2.09, 10.47, 12.59], [2.09, 10.47, 15.55], [0.0, 8.37, 15.55], [0.0, 8.37, 18.52], [2.09, 10.47, 18.52], [2.13, 10.44, 21.45], [0.03, 8.37, 21.51], [0.16, 8.4, 24.6], [2.26, 10.52, 24.37], [0.0, 12.56, 6.76], [2.09, 14.65, 6.65], [2.09, 14.65, 9.62], [4.18, 12.56, 9.66], [4.19, 12.56, 12.59], [2.09, 14.65, 12.59], [2.09, 14.65, 15.55], [4.19, 12.56, 15.55], [4.19, 12.56, 18.52], [2.09, 14.65, 18.52], [2.11, 14.67, 21.48], [0.03, 12.56, 21.41], [0.18, 12.54, 24.25], [2.14, 14.59, 24.45], [1.07, 3.45, 49.42], [1.08, 15.37, 49.1], [3.17, 0.77, 49.39], [3.17, 14.1, 48.55], [1.08, 1.19, 48.14], [3.17, 5.03, 47.52], [3.17, 16.19, 47.27], [1.08, 3.47, 46.82], [3.17, 1.82, 46.54], [3.17, 14.07, 45.78], [1.08, 0.23, 45.75], [3.17, 4.02, 45.23], [3.17, 16.33, 44.62], [1.08, 3.52, 44.11], [1.08, 14.69, 44.1], [3.17, 1.87, 43.53], [1.08, 0.18, 42.95], [3.17, 4.1, 42.38], [3.17, 15.26, 42.37], [1.08, 2.46, 41.85], [1.08, 14.73, 41.2], [3.17, 1.93, 40.68], [1.08, 4.72, 40.66], [1.08, 0.27, 40.09], [3.17, 15.32, 39.52], [1.08, 2.51, 38.95], [3.17, 5.29, 38.93], [3.17, 0.86, 38.41], [1.08, 4.76, 37.76], [1.08, 0.33, 37.24], [3.17, 3.12, 37.23], [3.17, 15.42, 36.66], [3.17, 5.35, 36.08], [3.17, 0.91, 35.51], [1.08, 3.7, 35.5], [1.08, 16.01, 34.97], [3.17, 3.16, 34.33], [3.17, 15.48, 33.8], [1.08, 1.52, 33.79], [3.17, 5.45, 33.22], [1.08, 3.75, 32.64], [1.08, 16.06, 32.07], [3.17, 2.1, 32.06], [3.14, 14.42, 31.53], [1.11, 1.6, 30.9], [3.22, 5.33, 30.41], [3.22, 16.71, 30.39], [1.2, 3.77, 29.52], [3.32, 2.15, 29.28], [3.24, 14.59, 28.9], [1.18, 0.5, 28.66], [3.37, 4.42, 27.99], [3.29, 16.67, 27.54], [1.34, 5.03, 26.72], [1.17, 15.24, 27.02], [2.63, 2.24, 26.75], [3.17, 11.82, 49.42], [3.17, 7.0, 49.1], [1.07, 9.14, 49.39], [1.08, 5.72, 48.55], [3.17, 9.56, 48.14], [1.08, 13.4, 47.52], [1.08, 7.82, 47.27], [3.17, 11.85, 46.82], [1.08, 10.2, 46.54], [1.08, 5.69, 45.78], [3.17, 8.61, 45.75], [1.08, 12.39, 45.23], [1.08, 7.96, 44.62], [3.17, 11.9, 44.11], [3.17, 6.31, 44.1], [1.08, 10.24, 43.53], [3.17, 8.55, 42.95], [1.08, 12.48, 42.38], [1.08, 6.89, 42.37], [3.17, 10.84, 41.85], [3.17, 6.36, 41.2], [1.08, 10.3, 40.68], [3.17, 13.09, 40.66], [3.17, 8.64, 40.09], [1.08, 6.95, 39.52], [3.17, 10.88, 38.95], [1.08, 13.67, 38.93], [1.08, 9.24, 38.41], [3.17, 13.13, 37.76], [3.17, 8.7, 37.24], [1.08, 11.49, 37.23], [1.08, 7.05, 36.66], [1.08, 13.73, 36.08], [1.08, 9.28, 35.51], [3.17, 12.07, 35.5], [3.17, 7.64, 34.97], [1.08, 11.53, 34.33], [1.08, 7.1, 33.8], [3.17, 9.89, 33.79], [1.08, 13.82, 33.22], [3.17, 12.13, 32.64], [3.17, 7.68, 32.07], [1.08, 10.47, 32.06], [1.11, 6.05, 31.53], [3.13, 9.98, 30.9], [1.03, 13.7, 30.42], [1.03, 8.33, 30.38], [3.05, 12.15, 29.52], [0.93, 10.52, 29.29], [1.02, 6.21, 28.9], [3.07, 8.9, 28.65], [0.87, 12.79, 27.99], [0.96, 8.3, 27.54], [2.89, 13.38, 26.73], [3.08, 6.87, 27.04], [1.57, 10.61, 26.75]], "largest_force_eV_per_A": 0.054}, "run_times": ["structure search with the learned potential PET-MAD and D3 (168 atoms): 272 s on 16 vCPUs (AMD EPYC).", "r²SCAN+rVV10 potentials and edges of a bulk crystal in our DFT code, 2 runs (2 to 8 atoms): 4 to 9 s each on 16 vCPUs (AMD EPYC).", "HSE06 band edges of a bulk crystal in our DFT code, 2 runs (2 to 8 atoms): 5 to 6 s each on 16 vCPUs (AMD EPYC).", "r²SCAN+rVV10 relaxation of a slab in our DFT code, 7 runs (56 to 168 atoms): 93 to 883 s each on 16 vCPUs (Intel Xeon).", "r²SCAN+rVV10 single point of a slab in our DFT code, 7 runs (56 to 168 atoms): 76 to 416 s each on 16 vCPUs (Intel Xeon)."]}